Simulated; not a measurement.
{"property": "ideal shear strength", "host": "ZrN", "host_structure": "rock-salt", "load": "shear on (0 0 1) along [1 1 0]", "series": ["Ideal strengths of rock-salt ZrN", "The ideal strength of rock-salt crystals in shear on (0 0 1) along [1 1 0]"], "definition": "The crystal's (0 0 1) planes, whose normal is z, are sheared evenly towards [1 1 0], which is x, with its atoms and the other five stresses relaxed. The ideal strength is the first peak of the true stress against the engineering strain, along a path that keeps the cell's periodicity and the symmetry that the load leaves. It is an upper bound for a crystal with no defects, and real ones usually fail far below it.", "method": "r²SCAN, PBEsol and RPBE each relaxed the crystal and followed its own path, in VASP 6.6.1 (a patched build), in a cell of 2 atoms with 5,832 k-points and Methfessel–Paxton smearing of 0.2 eV. All values are from plane waves to 600 eV and the PAW datasets Zr_sv_GW and N_GW_new. Stresses were corrected for the basis's Pulay stress. An optimiser of ours relaxed whatever the load's symmetry leaves free, until what was left should change the stress by about 1% or 0.02 GPa, though a point, even the peak, can be some 6% high where the crystal is about to give way. The highest point was then nudged, within that symmetry, and relaxed again more tightly. A fall of under 2% or 0.12 GPa isn't counted as a peak. The peak is the highest calculated point, so its strain can be off by half a step, and its stress can be about 2% low. The runs had no spin, and at the highest stress a start from parallel moments found no lower state. r²SCAN's path was tested near its highest stress, and further back if it was unstable there. The test took the phonons by finite displacements (Phonopy), at the 16 wavevectors of a supercell of 32 atoms with 192 k-points, and long waves in every direction from the elastic constants under that stress. It misses instabilities at other wavevectors, and any that has healed by that strain. Wavevectors are in the conventional cell's reciprocal vectors. There is no spin–orbit coupling, zero-point motion or temperature.", "known_errors": "On the cases calculated so far, the main method missed its check against published measurements, most of them taken from abstracts or at second hand: a crystal's lowest limit in shear differed from the stress at an indenter's first pop-in by 38% (1.9 GPa) at the median of 22 crystals, and was the higher in 12, and the order was right in 83% of the pairs whose measurements differ by over 30%. In a sample of cases, a finer k-mesh with less smearing moved most peaks by under 1%, but several metals' by up to 7%. Where a curve pauses, the mesh can also decide whether that pause counts as the first peak, and so change the value severalfold. Single points in a second code, our DFT code, on the same structures gave most peak stresses within 2%, and all over 1 GPa within 6%. A metal's first slope is less certain than its peak. ", "peak_stress_GPa": {"r2SCAN": 29.6, "PBEsol": 30.1, "RPBE": 26.8}, "agreement": "The methods span 3.3 GPa, or 11% of their mean size.", "strain_at_the_peak_percent": {"r2SCAN": 28.0, "PBEsol": 31.5, "RPBE": 28.0}, "how_the_path_ends": {"r2SCAN, PBEsol and RPBE": "The stress passes through a smooth peak."}, "earlier_instability": "In r²SCAN no tested phonon or long wave is clearly unstable at a strain of 24.5%, where the stress is 96% of its highest.", "peak_stress_over_modulus_under_this_load_r2SCAN": 0.234, "unstrained_crystal": {"space_group": "Fm-3m (225)", "conventional_cell_to_which_the_indices_refer": {"r2SCAN": {"a_ang": 4.586}, "PBEsol": {"a_ang": 4.553}, "RPBE": {"a_ang": 4.619}}, "modulus_under_this_load_from_the_elastic_constants_r2SCAN_GPa": 126, "the_same_from_a_parabola_through_the_path's_first_three_points_r2SCAN_GPa": 126, "structure_r2SCAN": {"cell_ang": [[1.621, 1.621, 2.293], [1.621, -1.621, 2.293], [3.243, 0.0, 0.0]], "atoms_ang": ["Zr 0.000 0.000 0.000", "N 3.243 0.000 2.293"]}}, "path_r2SCAN": {"columns": ["strain_percent", "stress_GPa", "energy_meV_per_atom", "volume_change_percent", "strain_along_z_percent", "the_Zr–N_bond_that_stretches_most_ang"], "rows": ["0.0 | 0.0 | 0.0 | 0.0 | 0.0 | 2.293", "1.4 | 1.77 | 0.9 | 0.0 | 0.0 | 2.293", "3.5 | 4.44 | 5.9 | 0.0 | 0.0 | 2.295", "7.0 | 9.02 | 23.6 | 0.0 | 0.0 | 2.3", "10.5 | 13.8 | 53.8 | 0.0 | 0.2 | 2.309", "14.0 | 18.4 | 96.6 | 0.0 | 0.4 | 2.325", "17.5 | 22.5 | 151.5 | 0.0 | 0.8 | 2.346", "21.0 | 26.0 | 216.9 | 0.1 | 1.4 | 2.374", "24.5 | 28.5 | 290.6 | 0.4 | 2.2 | 2.41", "28.0 | 29.6 | 369.3 | 0.8 | 3.3 | 2.454", "31.5 | 29.4 | 448.5 | 1.6 | 4.8 | 2.508", "35.0 | 27.9 | 523.6 | 2.7 | 6.7 | 2.575"]}, "tests_of_stability_r2SCAN": {"columns": ["strain_percent", "lowest_phonon", "stiffness_of_the_softest_long_wave_GPa"], "rows": ["24.5 | 2.35 THz at q = (0.5, 0, 0.5) | 42.2"]}, "path_PBEsol_strain_percent_and_stress_GPa": "0.0 0.0; 1.4 1.73; 3.5 4.33; 7.0 8.76; 10.5 13.5; 14.0 18.0; 17.5 22.2; 21.0 25.7; 24.5 28.4; 28.0 29.9; 31.5 30.1; 35.0 29.2", "path_RPBE_strain_percent_and_stress_GPa": "0.0 0.0; 1.4 1.62; 3.5 4.07; 7.0 8.26; 10.5 12.6; 14.0 16.8; 17.5 20.6; 21.0 23.8; 24.5 26.0; 28.0 26.8; 31.5 26.3; 35.0 24.0", "at_the_highest_stress_r2SCAN": {"space_group": "C2/m (12)", "stresses_xx_yy_zz_yz_xz_xy_GPa_tension_positive": [0.01, 0.01, 0.0, 0.0, 29.6, 0.0], "bonds_in_the_cell_with_their_lengths_unstrained_and_here_ang": ["2 Zr–N: 2.29 to 2.45", "4 Zr–N: 2.29 to 2.27"], "structure": {"cell_ang": [[2.213, 1.634, 2.369], [2.213, -1.634, 2.369], [3.141, 0.0, 0.0]], "atoms_ang": ["Zr 0.000 0.000 0.000", "N 3.783 0.000 2.369"]}}, "run_times": ["r²SCAN relaxation of the crystal, in VASP (2 atoms): 193 s on 16 vCPUs (AMD EPYC).", "r²SCAN relaxations along the path, in VASP, 2 runs (2 atoms): 982 to 1,301 s each on 16 vCPUs (AMD EPYC, Intel Xeon).", "r²SCAN single point at the peak, and a trial of moments, in VASP (2 atoms): 425 s on 16 vCPUs (AMD EPYC).", "r²SCAN phonons and stiffness of the unstrained crystal, in VASP (32 atoms): 1,596 s on 32 vCPUs (AMD EPYC).", "r²SCAN phonons and stiffness of the strained crystal, in VASP (32 atoms): 6,582 s on 32 vCPUs (AMD EPYC).", "PBEsol relaxation of the crystal, in VASP (2 atoms): 30 s on 16 vCPUs (AMD EPYC).", "PBEsol relaxations along the path, in VASP (2 atoms): 992 s on 16 vCPUs (Intel Xeon).", "RPBE relaxation of the crystal, in VASP (2 atoms): 33 s on 16 vCPUs (AMD EPYC).", "RPBE relaxations along the path, in VASP (2 atoms): 946 s on 16 vCPUs (AMD EPYC)."]}